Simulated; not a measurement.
{"formula": "GaAl2B28", "space_group": "P1", "property": "relaxed structure and formation energy", "method": {"name": "r²SCAN", "program": "dft", "known_error": "On alloys and other crystals with few anions or none in our tests, it missed measured formation enthalpies by 0.05 eV per atom and volumes by 1.5% on average. Its competing phases and elements may have used one too. Put on one zero, their energies agreed within 0.13 meV per atom in nine of ten, but about one magnetic run in fifty ended in another state."}, "notes": ["A learned potential took the relaxation's first steps, and DFT finished it. No distortion of lower symmetry was looked for, except any that an order of spins or orbitals brings, so the crystal may be unstable against one.", "The hull is built from a list of measured and predicted phases of these elements, in the same method. Most of those were relaxed by a learned potential and then loosely by DFT, which in a few left the potential's cell as it was.", "A label such as Ga1 counts that element's sites, in the structure's order.", "Our list of phases has no other structure of this formula, so none was compared."], "caution": "Some of these results are doubtful; see the notes after them.", "structure": {"cell": {"a": 7.162, "b": 7.196, "c": 10.964, "alpha": 102.6, "beta": 101.35, "gamma": 111.44}, "sites": [["Ga", "1a", 0.0059, -0.001, 0.0062], ["Ga", "1a", 0.2297, 0.5382, 0.2877], ["Al", "1a", 0.5668, 0.1898, 0.6179], ["Al", "1a", 0.5873, 0.4721, 0.8845], ["Al", "1a", 0.6151, 0.759, 0.1435], ["Al", "1a", 0.9464, 0.5277, 0.5786], ["B", "1a", 0.1972, 0.2559, 0.4279], ["B", "1a", 0.1974, 0.1013, 0.2709], ["B", "1a", 0.1995, 0.5999, 0.7728], ["B", "1a", 0.2004, 0.7574, 0.9294], ["B", "1a", 0.22, 0.1136, 0.5456], ["B", "1a", 0.2205, 0.3599, 0.7962], ["B", "1a", 0.2206, 0.6092, 0.0444], ["B", "1a", 0.2266, 0.8715, 0.2967], ["B", "1a", 0.2347, 0.3689, 0.9634], ["B", "1a", 0.2417, 0.8774, 0.4646], ["B", "1a", 0.3542, 0.6099, 0.9248], ["B", "1a", 0.3596, 0.1178, 0.4218], ["B", "1a", 0.3669, 0.2776, 0.7059], ["B", "1a", 0.3671, 0.6772, 0.6749], ["B", "1a", 0.3696, 0.5223, 0.5206], ["B", "1a", 0.3723, 0.0192, 0.0216], ["B", "1a", 0.3733, 0.1798, 0.18], ["B", "1a", 0.3644, 0.7788, 0.2046], ["B", "1a", 0.4035, 0.2853, 0.0477], ["B", "1a", 0.4084, 0.7918, 0.5477], ["B", "1a", 0.5108, 0.5173, 0.6746], ["B", "1a", 0.5101, 0.0197, 0.177], ["B", "1a", 0.5598, 0.1886, 0.9656], ["B", "1a", 0.5617, 0.4383, 0.2156], ["B", "1a", 0.5636, 0.9407, 0.7173], ["B", "1a", 0.569, 0.6971, 0.4687], ["B", "1a", 0.566, 0.1759, 0.8052], ["B", "1a", 0.568, 0.6727, 0.3079], ["B", "1a", 0.6288, 0.787, 0.957], ["B", "1a", 0.6283, 0.5261, 0.5471], ["B", "1a", 0.6353, 0.2893, 0.4571], ["B", "1a", 0.6298, 0.7715, 0.7957], ["B", "1a", 0.6319, 0.0237, 0.048], ["B", "1a", 0.6365, 0.2725, 0.2978], ["B", "1a", 0.6855, 0.4436, 0.0899], ["B", "1a", 0.6905, 0.9509, 0.5876], ["B", "1a", 0.7905, 0.1737, 0.2165], ["B", "1a", 0.7931, 0.6827, 0.7161], ["B", "1a", 0.8269, 0.191, 0.5539], ["B", "1a", 0.826, 0.2826, 0.0838], ["B", "1a", 0.8282, 0.4405, 0.2413], ["B", "1a", 0.83, 0.6875, 0.0571], ["B", "1a", 0.8254, 0.9469, 0.7433], ["B", "1a", 0.8276, 0.7904, 0.5869], ["B", "1a", 0.8382, 0.3527, 0.8375], ["B", "1a", 0.8378, 0.8535, 0.3431], ["B", "1a", 0.9562, 0.0911, 0.3001], ["B", "1a", 0.9617, 0.5967, 0.8002], ["B", "1a", 0.97, 0.1024, 0.4666], ["B", "1a", 0.9734, 0.3514, 0.7195], ["B", "1a", 0.973, 0.5989, 0.9657], ["B", "1a", 0.9747, 0.8529, 0.2204], ["B", "1a", 0.9951, 0.2075, 0.8336], ["B", "1a", 0.9948, 0.3646, 0.9897], ["B", "1a", 0.9987, 0.7106, 0.335], ["B", "1a", 1.0012, 0.8635, 0.4925]], "relaxed_in": "r²SCAN", "before_relaxation": {"source": "a guess, made by putting other elements into another crystal's structure, and relaxing or resizing it with learned potentials", "space_group": "P1", "cell": {"a": 7.182, "b": 7.192, "c": 10.937, "alpha": 102.76, "beta": 101.21, "gamma": 111.19}, "sites": [["Ga", "1a", 0, 0, 0], ["Ga", "1a", 0.2259, 0.4943, 0.2666], ["Al", "1a", 0.5495, 0.1652, 0.6095], ["Al", "1a", 0.5816, 0.4685, 0.8838], ["Al", "1a", 0.63, 0.7825, 0.1522], ["Al", "1a", 0.9393, 0.5193, 0.5761], ["B", "1a", 0.1976, 0.2558, 0.4295], ["B", "1a", 0.1993, 0.0976, 0.2704], ["B", "1a", 0.1994, 0.5996, 0.7724], ["B", "1a", 0.2007, 0.7585, 0.9312], ["B", "1a", 0.2176, 0.1106, 0.5435], ["B", "1a", 0.2212, 0.3616, 0.7967], ["B", "1a", 0.2234, 0.612, 0.0476], ["B", "1a", 0.2262, 0.8634, 0.2958], ["B", "1a", 0.2325, 0.369, 0.9647], ["B", "1a", 0.2367, 0.8695, 0.4621], ["B", "1a", 0.3523, 0.6092, 0.9255], ["B", "1a", 0.3531, 0.1113, 0.4202], ["B", "1a", 0.3667, 0.2769, 0.7043], ["B", "1a", 0.3691, 0.6788, 0.6765], ["B", "1a", 0.3717, 0.5198, 0.5207], ["B", "1a", 0.3726, 0.0209, 0.0209], ["B", "1a", 0.3746, 0.1802, 0.1813], ["B", "1a", 0.3747, 0.7815, 0.21], ["B", "1a", 0.4, 0.2851, 0.0483], ["B", "1a", 0.4051, 0.7862, 0.5462], ["B", "1a", 0.5105, 0.518, 0.6757], ["B", "1a", 0.5117, 0.0218, 0.1772], ["B", "1a", 0.5601, 0.1907, 0.9655], ["B", "1a", 0.5622, 0.4419, 0.2169], ["B", "1a", 0.5635, 0.9388, 0.7161], ["B", "1a", 0.5669, 0.6953, 0.4664], ["B", "1a", 0.5693, 0.1764, 0.8047], ["B", "1a", 0.5693, 0.6835, 0.3079], ["B", "1a", 0.6251, 0.7839, 0.9579], ["B", "1a", 0.6286, 0.5259, 0.5478], ["B", "1a", 0.6311, 0.284, 0.4578], ["B", "1a", 0.631, 0.7724, 0.7964], ["B", "1a", 0.6318, 0.026, 0.0469], ["B", "1a", 0.6342, 0.273, 0.2982], ["B", "1a", 0.6797, 0.4435, 0.089], ["B", "1a", 0.6882, 0.9457, 0.5881], ["B", "1a", 0.7919, 0.1785, 0.2161], ["B", "1a", 0.7932, 0.6816, 0.716], ["B", "1a", 0.822, 0.1878, 0.5537], ["B", "1a", 0.8223, 0.2851, 0.0832], ["B", "1a", 0.8229, 0.4438, 0.2416], ["B", "1a", 0.8238, 0.6857, 0.0564], ["B", "1a", 0.8249, 0.9461, 0.7433], ["B", "1a", 0.8255, 0.7878, 0.5843], ["B", "1a", 0.8395, 0.356, 0.8393], ["B", "1a", 0.8426, 0.8551, 0.3432], ["B", "1a", 0.9591, 0.095, 0.2998], ["B", "1a", 0.962, 0.5973, 0.8006], ["B", "1a", 0.9701, 0.1019, 0.4672], ["B", "1a", 0.9743, 0.3527, 0.7205], ["B", "1a", 0.9739, 0.6031, 0.9675], ["B", "1a", 0.9768, 0.8543, 0.2194], ["B", "1a", 0.9953, 0.2087, 0.8332], ["B", "1a", 0.9953, 0.3693, 0.9922], ["B", "1a", 0.997, 0.7073, 0.3322], ["B", "1a", 0.9991, 0.8629, 0.4913]]}}, "values": {"formation_energy_eV_per_atom": -0.019, "energy_above_hull_meV_per_atom": 7, "cohesive_energy_eV_per_atom": 5.93, "band_gap_eV": 0.0, "states_at_fermi_level_per_eV_per_atom": 0.03, "unenhanced_sommerfeld_coefficient_mJ_per_K2_per_mol_of_atoms": 0.07, "density_g_per_cm3": 2.9, "volume_Å3_per_atom": 7.89, "magnetic_order": "none", "dimensions_of_bonding": 3, "is_polar": true, "nearest_neighbours_Å": {"B–B": 1.71, "Al–B": 2.06, "Ga–B": 2.14}, "neighbours": {"Ga1": "16 B at 2.38 to 2.87 Å [2 more B at 3.13 to 3.16 Å]", "Ga2": "11 B at 2.14 to 2.82 Å [2 more B at 2.92 Å]", "Al1": "14 B at 2.08 to 2.61 Å [2 more B at 3.12 to 3.13 Å]", "Al2 and Al3": "12 B at 2.06 to 2.53 Å [more B from 2.63 Å]", "Al4": "10 B (8 at 2.17 to 2.35 and 2 at 2.69 to 2.71 Å) [2 more B at 3.11 to 3.12 Å]", "B1, B2, B4, B9, B15, B16, B17, B19, B26, B41, B53 and B54": "6 B at 1.73 to 1.87 Å and 1 Ga at 2.50 to 2.78 Å", "B3, B5, B6, B7, B10, B20, B23, B24, B25, B38, B44 and B48": "6 B at 1.73 to 1.87 Å and 1 Al at 2.27 to 2.53 Å", "B8 and B55": "6 B at 1.74 to 1.83 Å and 1 Ga at 2.39 to 2.47 Å", "B11, B21, B35 and B45": "6 B at 1.76 to 1.84 Å and 2 Al at 2.30 to 2.50 Å", "B12, B22, B36 and B46": "6 B at 1.76 to 1.84 Å and 1 Al at 2.19 to 2.25 Å", "B13 and B27": "4 B (3 at 1.74 to 1.81 and 1 at 2.06 Å) and 2 Al at 2.06 to 2.08 Å", "B14 and B56": "6 B at 1.78 to 1.88 Å and 1 Al at 2.69 to 2.71 Å", "B18 and B28": "3 B at 1.73 to 1.80 Å, 1 Al at 2.08 Å and 1 Ga at 2.14 to 2.20 Å", "B29 and B42": "4 B (3 at 1.75 to 1.84 and 1 at 2.07 Å), 2 Al at 2.11 to 2.12 Å and 1 Ga at 2.38 to 2.44 Å", "B30 and B50": "6 B at 1.76 to 1.83 Å and 2 Al (1 at 2.23 and 1 at 2.60 to 2.61 Å)", "B31 and B39": "4 B at 1.72 to 1.99 Å and 2 Al at 2.11 to 2.19 Å", "B32, B33, B51 and B52": "6 B at 1.75 to 1.86 Å, 1 Al at 2.33 to 2.50 Å and 1 Ga at 2.73 to 2.87 Å", "B34, B37, B47 and B49": "6 B at 1.71 to 1.88 Å", "B40": "6 B at 1.76 to 1.86 Å and 2 Ga at 2.85 and 2.92 Å", "B43": "6 B at 1.74 to 1.84 Å and 1 Ga at 2.80 Å"}, "shortest_distances_of_other_pairs_Å": {"Al–Al": 3.05, "Ga–Al": 3.5, "Ga–Ga": 3.93}, "lowest_mixture_of_other_formulas": [{"formula": "Al3B28", "space_group": "P1", "share_of_atoms": 0.667, "formation_energy_eV_per_atom": -0.039, "structure_is_by_analogy": true}, {"formula": "B", "share_of_atoms": 0.301}, {"formula": "Ga", "share_of_atoms": 0.032}], "energy_above_that_mixture_meV_per_atom": 7}, "notes_on_the_results": {"notes": ["The states at the Fermi level are averaged over about 0.1 eV. Its bands overlap so little that this average may be what gives it most of them, so they and the Sommerfeld coefficient are only rough.", "The formation energy is relative to α-Ga, fcc Al and α-rhombohedral B.", "The relaxed crystal is itself among the listed phases, one built by analogy with a form of MgAl₂B₂₈.", "No lower state came from starting with parallel or opposed spins.", "It has no gap, as the valence and conduction bands overlap, by at least 0.03 eV.", "Its bands, in r²SCAN, touch or overlap only slightly, and that functional can close a real gap."]}, "run_times": {"relaxation_and_ground_state": ["The learned potential PET-MAD, first guess at the structure, which DFT may not use (62 atoms): 17 s on 4 vCPUs (AMD EPYC).", "r²SCAN single point, 14 runs: from 30 s (62 atoms, 75 k-points, light settings) to 2.4 min (124 atoms, 60 k-points, spin-polarised, light settings) on 16 vCPUs (AMD EPYC), summing to 15 min.", "r²SCAN relaxation (62 atoms, 100 k-points, 8 steps): 94 s on 16 vCPUs (AMD EPYC).", "r²SCAN single point with band energies, 3 runs (62 atoms, 120 k-points): from 56 s (bands at 15 k-points) to 3.1 min (bands at 293 k-points) on 16 vCPUs (AMD EPYC), summing to 5.3 min.", "Together these used 6.0 vCPU-hours."]}}